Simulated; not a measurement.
{"material": "P4₂/mnm PbO₂(110) on R-3c AlF₃(01-12)", "family": "junctions of semiconductors and insulators", "design": {"substrate": "AlF3", "film": "PbO2", "fit": 1}, "method": "Our DFT code. r²SCAN+rVV10 with PAW at 480 eV and a dipole correction, on two stoichiometric slabs that meet at one interface, in vacuum. A metal's slab is about 12 Å thick, and another's about 18 to 22 Å, or less in the densest crystals. The learned potential PET-MAD, with D3, thins the strained film, relaxes each slab's far face, and searches the placings of a few stored endings. It moves a magnetic metal, and some other magnets, only as a whole, and those thin as a usual metal does. For up to three pairs of endings, DFT then relaxes up to 6 Å on each side of the interface, with the rest of the film rigid, and the same atoms of each slab alone. The values are those of the pair with the highest work of separation less the cost of its two cuts, which is the potential's less what the bare slabs gain in DFT. Band edges are the unstrained bulk crystals' in HSE06, plus spin–orbit shifts from r²SCAN in VASP where an element is as heavy as Cu (in a magnet, only with Se, Br, Te or I). They are lined up by the atoms' potentials in each slab's middle, and followed to the interface along any field there. Where a metal's carriers enter r²SCAN's own bands, they are read just behind the relaxed atoms. The crystals were relaxed once beforehand in VASP's r²SCAN+rVV10, and PET-MAD ranked their faces.", "check_against_measurements": {"summary": "The valence offsets were compared with published measurements on 103 pairs, whatever face was measured, and the conduction offsets on 40, many of them derived from measured gaps. They were 0.91 and 0.93 eV off (root mean square). Half of the valence offsets were within 0.38 eV, but 19 missed by over 1 eV, and the worst by 3.9 eV. Sorted afterwards, those with a face that is said to be made neutral by a partly filled plane, or with a warning of a field, did no better than predicting no change, and those with a gap of over 6 eV were about 1.2 eV off. The work and the dipole are unchecked. About a fifth of the library was added after this comparison: most of its magnets, ordered alloys and semimetals, every crystal of over 24 atoms, and those with Pr, Nd or a noble gas.", "properties": {"valence offset": {"bar": "missed, with a mean error in a change of 0.92 eV, against a bar of 0.35 and 1.76 for predicting no change", "least_change_taken_as_resolved": "0.95 eV"}, "conduction offset": {"bar": "missed, with a mean error in a change of 0.70 eV, against a bar of 0.35 and 1.42 for predicting no change", "least_change_taken_as_resolved": "0.95 eV"}}}, "known_limit": "Our DFT code often warns that a k-mesh, which is shifted off Γ, lacks the crystal's symmetry. For 107 bulk crystals with that warning, the HSE06 gaps were within 0.1 eV of VASP's. Its effect on the slabs is untested.", "no_result": "PbO₂ has no gap in HSE06 with spin–orbit coupling.", "run_times": ["structure search with the learned potential PET-MAD and D3 (180 atoms): 430 s on 16 vCPUs (Intel Xeon).", "r²SCAN+rVV10 potentials and edges of a bulk crystal in our DFT code, 2 runs (6 to 8 atoms): 9 to 19 s each on 16 vCPUs (AMD EPYC, Intel Xeon).", "HSE06 band edges of a bulk crystal in our DFT code, 2 runs (6 to 8 atoms): 9 to 10 s each on 16 vCPUs (AMD EPYC, Intel Xeon)."]}